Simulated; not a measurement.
{"series": "The 180° wall on (010), with the tetragonal pattern reversed and the polar layers in register, which is locally Pbca, moving so that the threefold oxygens pass through the cations' plane, into the next tetrahedron along c, in HfO₂ alloyed with Ce, in arrangement 1", "what_changes": "the share of its Hf that is replaced", "about": "These values are gathered from the members' own records, and the series may have further members that aren't given here. A pair of members is compared in the methods that have both. The methods disagree on it if two put it in opposite orders, each by more than any stated margin, and it's otherwise too close to tell if one is within that margin. Signs are counted likewise. A percentage is null where the mean size is within the margin. Agreement between methods doesn't show that they're right.", "quantities": [{"quantity": "the wall's energy, in mJ/m²", "methods_and_checks": ["Plane-wave PAW DFT at 0 K in the DFT code. The structures are r²SCAN+rVV10's, and the other methods are single points on those, scaled to their own lattices. No directly measured wall energy was found to check these against."], "members": [{"member": "7.1%", "r²SCAN+rVV10": -42.0, "r²SCAN": -30.0, "PBEsol": -34.0, "LDA": -43.0, "HSE06": -20.0}, {"member": "12.5%", "r²SCAN+rVV10": -42.0, "r²SCAN": -29.0, "PBEsol": -33.0, "LDA": -42.0, "HSE06": -17.0}, {"member": "17.9%", "r²SCAN+rVV10": -35.0, "r²SCAN": -22.0, "PBEsol": -26.0, "LDA": -36.0, "HSE06": -9.0}, {"member": "25.0%", "r²SCAN+rVV10": -17.0, "r²SCAN": -6.0, "PBEsol": -8.0, "LDA": -15.0, "HSE06": 6.0}], "agreement": {"margin": 10.0, "all methods": {"on_each_member's_sign": {"agree": 2, "disagree": 0, "too_close_to_tell": 2}, "on_each_pair's_order": {"agree": 3, "disagree": 0, "too_close_to_tell": 3}}, "r²SCAN against r²SCAN+rVV10": {"on_each_member's_sign": {"agree": 3, "disagree": 0, "too_close_to_tell": 1}, "on_each_pair's_order": {"agree": 3, "disagree": 0, "too_close_to_tell": 3}, "mean_difference": 12.2, "mean_absolute_difference_as_percent_of_the_mean_size": 36.0, "mean_absolute_difference_in_changes_between_members_as_percent_of_their_mean_size": 8.5}, "PBEsol against r²SCAN+rVV10": {"on_each_member's_sign": {"agree": 3, "disagree": 0, "too_close_to_tell": 1}, "on_each_pair's_order": {"agree": 3, "disagree": 0, "too_close_to_tell": 3}, "mean_difference": 8.75, "mean_absolute_difference_as_percent_of_the_mean_size": 25.7, "mean_absolute_difference_in_changes_between_members_as_percent_of_their_mean_size": 3.7}, "LDA against r²SCAN+rVV10": {"on_each_member's_sign": {"agree": 4, "disagree": 0}, "on_each_pair's_order": {"agree": 3, "disagree": 0, "too_close_to_tell": 3}, "mean_difference": 0.0, "mean_absolute_difference_as_percent_of_the_mean_size": 2.9, "mean_absolute_difference_in_changes_between_members_as_percent_of_their_mean_size": 12.2}, "HSE06 against r²SCAN+rVV10": {"on_each_member's_sign": {"agree": 2, "disagree": 0, "too_close_to_tell": 2}, "on_each_pair's_order": {"agree": 3, "disagree": 0, "too_close_to_tell": 3}, "mean_difference": 24.0, "mean_absolute_difference_as_percent_of_the_mean_size": 70.6, "mean_absolute_difference_in_changes_between_members_as_percent_of_their_mean_size": 17.1}}}, {"quantity": "the mean barrier to one step of the wall, in mJ/m²", "methods_and_checks": ["Plane-wave PAW DFT at 0 K in the DFT code. The structures are r²SCAN+rVV10's, and the other methods are single points on those, scaled to their own lattices. These barriers are for a periodic cell, and none has been checked against a measurement. In AlN eight defects' effects on one changed by 100% of their mean size, on average, in a cell of twice the area."], "members": [{"member": "7.1%", "r²SCAN+rVV10": 270.0, "r²SCAN": 276.0, "PBEsol": 263.0, "LDA": 280.0, "HSE06": 298.0}, {"member": "12.5%", "r²SCAN+rVV10": 288.0, "r²SCAN": 295.0, "PBEsol": 280.0, "LDA": 297.0, "HSE06": 314.0}, {"member": "17.9%", "r²SCAN+rVV10": 328.0, "r²SCAN": 332.0, "PBEsol": 318.0, "LDA": 341.0, "HSE06": 351.0}, {"member": "25.0%", "r²SCAN+rVV10": 363.0, "r²SCAN": 369.0, "PBEsol": 352.0, "LDA": 377.0, "HSE06": 387.0}], "agreement": {"margin": 10.0, "all methods": {"on_each_member's_sign": {"agree": 4, "disagree": 0}, "on_each_pair's_order": {"agree": 6, "disagree": 0}}, "r²SCAN against r²SCAN+rVV10": {"on_each_member's_sign": {"agree": 4, "disagree": 0}, "on_each_pair's_order": {"agree": 6, "disagree": 0}, "mean_difference": 5.75, "mean_absolute_difference_as_percent_of_the_mean_size": 1.8, "mean_absolute_difference_in_changes_between_members_as_percent_of_their_mean_size": 2.8}, "PBEsol against r²SCAN+rVV10": {"on_each_member's_sign": {"agree": 4, "disagree": 0}, "on_each_pair's_order": {"agree": 6, "disagree": 0}, "mean_difference": -9.0, "mean_absolute_difference_as_percent_of_the_mean_size": 2.9, "mean_absolute_difference_in_changes_between_members_as_percent_of_their_mean_size": 4.4}, "LDA against r²SCAN+rVV10": {"on_each_member's_sign": {"agree": 4, "disagree": 0}, "on_each_pair's_order": {"agree": 6, "disagree": 0}, "mean_difference": 11.5, "mean_absolute_difference_as_percent_of_the_mean_size": 3.7, "mean_absolute_difference_in_changes_between_members_as_percent_of_their_mean_size": 5.6}, "HSE06 against r²SCAN+rVV10": {"on_each_member's_sign": {"agree": 4, "disagree": 0}, "on_each_pair's_order": {"agree": 6, "disagree": 0}, "mean_difference": 25.2, "mean_absolute_difference_as_percent_of_the_mean_size": 8.1, "mean_absolute_difference_in_changes_between_members_as_percent_of_their_mean_size": 5.3}}}]}